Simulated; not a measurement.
{"title": "Ordered monolayers of R–OH (R = butyl) on bare GaN(10-10)", "method": "Plane-wave PAW DFT in VASP 6.6.1, at 0 K with no vibrations. rev-vdW-DF2 relaxed the structures, and r²SCAN+rVV10, optB88-vdW and BEEF-vdW are single points on those. The three vdW-DFs use VASP's recommended PAW datasets at 500 eV, and r²SCAN+rVV10 harder ones at 600 eV. The single points have real-space projectors, a dipole correction and on a metal a finer mesh of k-points than the relaxations. Smearing is Gaussian, of 0.15 eV on a metal and otherwise 0.03, and energies are extrapolated to none. At each density, rigid molecules with extended chains were packed from random starts, the learned potential PET-MAD-S with D3 relaxed and varied the best of those, and DFT relaxed the lowest few. The free molecule is the lowest of up to four conformers, with its chain extended. A second search on the potential began from the lowest arrangements of the heads and their protons that it had found with ethyl tails.", "known_errors": "This kind of calculation missed our marks against measured monolayers, each of which was compared at its measured density, or else at the one with the lowest energy per molecule. For 33 layers the change of work function was off by 0.5 to 0.6 eV (69 to 87%, by the functional), mostly too negative, which is about as poor as guessing one value. Only 8 of those were measured from a clean face, and there rev-vdW-DF2 was off by 0.4 eV (56%). The tilts of 22 were off by 23° (109%), mostly too large. The thicknesses of 13 were off by 18%, and the densities of 18 by 19%, both mostly too small. The energies are unchecked. A second, harder search of 55 random layers found a packing over 0.1 eV lower for 3 of them, by up to 0.3 eV (16%). It moved their changes of work function, which depend strongly on the packing, by about 0.14 eV (12%) on average, and by up to 1.6 eV. Finer k-points moved 16 layers' energies by at most 0.02 eV (0.3% on average). The layer is a perfect crystal with at most three molecules in its cell, on a flat face. So small a cell can space the heads unevenly, which overstates a layer's crowding. A real layer has disordered chains, domains and pinholes, and may rebuild the face, as thiolates do on Cu, Ag and Au by binding adatoms. The search started from the stated form of the head, with acidic protons free to move, so another form may be lower. No barrier to forming the layer, or to its falling apart, was calculated. The energies leave out the entropy that a gas loses on binding, and any solvent, so they don't by themselves say which density forms. ", "face": {"name": "bare GaN(10-10)", "made": "The slab was cut from the bulk crystal, with 4 bilayers and a bare, relaxed back. The lowest 2 are held. It keeps the lattice constants of r²SCAN+rVV10, and was relaxed again in each layer's own cell."}, "molecule": {"formula": "C₄H₁₀O", "smiles": "OCCCC", "R": "butyl"}, "equation": "R–OH → RO* + H*", "notation": "* marks what is on the face, and a negative energy is downhill from the clean face and the gas. The H* is on one of the face's anions. A tilt is from the face's normal, and the thickness runs from the clean face's highest atom to each molecule's highest, both other than H, and is averaged over the cell's molecules. The change of work function is that of the vacuum level over the face, against that under the slab. It leaves out band bending.", "layers": [{"molecules_per_nm²": 4.06, "area_per_molecule_Å²": 24.7, "molecules_in_the_cell": 2, "k_points": "2×3", "energy_of_the_equation_per_molecule_eV": {"rev-vdW-DF2": -2.68, "r²SCAN+rVV10": -2.9, "optB88-vdW": -2.9, "BEEF-vdW": -2.41}, "energy_per_area_in_rev-vdW-DF2_eV_per_nm²": -10.9, "change_of_work_function_eV": {"rev-vdW-DF2": -0.37, "r²SCAN+rVV10": -0.29, "optB88-vdW": -0.36, "BEEF-vdW": -0.24}, "tilt_of_each_tail_degrees": [50, 61], "thickness_Å": 4.7, "gauche_bonds_within_the_cell's_tails": 0, "each_molecule's_bonds_to_the_face_Å": ["O–Ga 1.84", "O–Ga 1.85"], "packings_relaxed_with_the_potential": 373, "DFT's_other_packings_above_it_eV_per_molecule": [0.1, 0.15]}, {"molecules_per_nm²": 3.04, "area_per_molecule_Å²": 32.9, "molecules_in_the_cell": 1, "k_points": "3×3", "energy_of_the_equation_per_molecule_eV": {"rev-vdW-DF2": -2.82, "r²SCAN+rVV10": -3.04, "optB88-vdW": -3.04, "BEEF-vdW": -2.57}, "energy_per_area_in_rev-vdW-DF2_eV_per_nm²": -8.6, "change_of_work_function_eV": {"rev-vdW-DF2": -0.36, "r²SCAN+rVV10": -0.3, "optB88-vdW": -0.34, "BEEF-vdW": -0.23}, "tilt_of_each_tail_degrees": [84], "thickness_Å": 3.6, "gauche_bonds_within_the_cell's_tails": 0, "each_molecule's_bonds_to_the_face_Å": ["O–Ga 1.84"], "packings_relaxed_with_the_potential": 170, "DFT's_other_packings_above_it_eV_per_molecule": [0.1, 0.21]}, {"molecules_per_nm²": 2.43, "area_per_molecule_Å²": 41.1, "molecules_in_the_cell": 2, "k_points": "2×2", "energy_of_the_equation_per_molecule_eV": {"rev-vdW-DF2": -2.65, "r²SCAN+rVV10": -2.88, "optB88-vdW": -2.87, "BEEF-vdW": -2.4}, "energy_per_area_in_rev-vdW-DF2_eV_per_nm²": -6.5, "change_of_work_function_eV": {"rev-vdW-DF2": -0.51, "r²SCAN+rVV10": -0.47, "optB88-vdW": -0.5, "BEEF-vdW": -0.4}, "tilt_of_each_tail_degrees": [90, 85], "thickness_Å": 3.1, "gauche_bonds_within_the_cell's_tails": 0, "each_molecule's_bonds_to_the_face_Å": ["O–Ga 1.84", "O–Ga 1.84"], "packings_relaxed_with_the_potential": 382, "DFT's_other_packings_above_it_eV_per_molecule": [0.06, 0.12]}], "between_the_densities": {"molecules_per_nm²_with_the_lowest_energy_per_molecule": {"rev-vdW-DF2": 3.04, "r²SCAN+rVV10": 3.04, "optB88-vdW": 3.04, "BEEF-vdW": 3.04}, "one_density_is_within_0.05_eV_of_the_lowest_in_every_method": true, "energy_of_each_added_molecule_eV": {"from 2.43 to 3.04 per nm²": {"rev-vdW-DF2": -3.5, "r²SCAN+rVV10": -3.7, "optB88-vdW": -3.7, "BEEF-vdW": -3.2}, "from 3.04 to 4.06 per nm²": {"rev-vdW-DF2": -2.3, "r²SCAN+rVV10": -2.5, "optB88-vdW": -2.5, "BEEF-vdW": -2.0}}, "note": "An added molecule's energy is a small difference between two layers, which magnifies their errors several times."}, "structure_of_one_layer": {"molecules_per_nm²": 4.06, "cell_Å": [[8.376, 4.547, 0.0], [-2.469, 4.547, 0.0], [0.0, 0.0, 36.0]], "atoms_Å": ["Ga 4.11 2.42 1.25 held", "N 3.26 3.99 1.00 held", "Ga 4.36 5.29 1.80 held", "N 3.43 7.00 1.88 held", "Ga 5.57 3.05 3.78 held", "N 4.65 4.75 3.73 held", "Ga 5.75 6.06 4.62 held", "N 4.81 7.78 4.65 held", "Ga 4.51 8.34 6.52", "N 6.05 5.51 6.49", "Ga -1.23 2.28 7.40", "N -2.16 4.00 7.43", "Ga -2.50 4.52 9.32", "N -0.92 1.71 9.27", "Ga 0.16 3.01 10.25", "N -0.76 4.73 10.18", "Ga 6.90 3.93 1.25 held", "N 6.05 5.51 1.00 held", "Ga -1.23 2.26 1.80 held", "N -2.16 3.97 1.88 held", "Ga -0.01 0.02 3.78 held", "N -0.94 1.72 3.73 held", "Ga 0.16 3.03 4.62 held", "N -0.77 4.75 4.65 held", "Ga -1.07 5.31 6.51", "N 0.47 2.49 6.50", "Ga 1.56 3.79 7.46", "N 0.62 5.51 7.45", "Ga 0.32 6.08 9.29", "N 1.86 3.24 9.33", "Ga 2.98 4.54 10.27", "N 2.03 6.24 10.19", "Ga 1.32 0.90 1.25 held", "N 0.46 2.48 1.00 held", "Ga 1.56 3.78 1.80 held", "N 0.64 5.49 1.88 held", "Ga 2.78 1.54 3.78 held", "N 1.86 3.24 3.73 held", "Ga 2.95 4.55 4.62 held", "N 2.02 6.26 4.65 held", "Ga 1.72 6.83 6.51", "N 3.24 3.99 6.49", "Ga 4.33 5.30 7.39", "N 3.41 7.02 7.43", "Ga 3.15 7.60 9.32", "N 4.64 4.73 9.25", "Ga 5.67 6.16 9.95", "N 4.82 7.77 10.20", "O 3.74 4.09 11.88", "C 3.08 3.81 13.11", "C 2.02 4.82 13.52", "C 1.46 4.50 14.91", "C 0.40 5.49 15.40", "H 3.87 3.78 13.89", "H 2.61 2.81 13.08", "H 2.45 5.84 13.51", "H 1.19 4.80 12.79", "H 1.04 3.48 14.90", "H 2.30 4.48 15.64", "H 0.82 6.50 15.52", "H -0.02 5.18 16.37", "H -0.43 5.56 14.68", "O 0.45 2.31 11.93", "C -0.65 1.75 12.64", "C -1.64 2.76 13.20", "C -2.78 2.07 13.96", "C -3.84 3.05 14.46", "H -0.23 1.14 13.47", "H -1.21 1.01 12.01", "H -1.10 3.46 13.87", "H -2.07 3.36 12.38", "H -3.26 1.33 13.29", "H -2.37 1.49 14.80", "H -3.38 3.82 15.12", "H -4.62 2.54 15.05", "H -4.33 3.57 13.62", "H 1.88 6.65 11.13", "H -0.96 5.10 11.12"]}, "run_times": ["rev-vdW-DF2 relaxation of a molecule in VASP, with the learned potential PET-MAD-S choosing the steps, 2 runs (15 atoms): 256 to 331 s each on 32 vCPUs (AMD EPYC).", "single points of a molecule in VASP, in rev-vdW-DF2, optB88-vdW, BEEF-vdW (15 atoms): 272 s on 32 vCPUs (AMD EPYC).", "single points of a molecule in VASP, in r²SCAN+rVV10 (15 atoms): 201 s on 32 vCPUs (AMD EPYC).", "search over packings with the learned potential PET-MAD-S and D3, 12 runs (66 to 110 atoms): 406 to 799 s each on 32 vCPUs (AMD EPYC, Intel Xeon).", "rev-vdW-DF2 relaxation in VASP, with the learned potential PET-MAD-S choosing the steps, 9 runs (78 to 110 atoms): 379 to 1,643 s each on 32 vCPUs (AMD EPYC, Intel Xeon).", "rev-vdW-DF2 relaxation in VASP, with the learned potential PET-MAD-S choosing the steps, 9 runs (32 to 48 atoms): 377 to 854 s each on 16 vCPUs (AMD EPYC, Intel Xeon).", "single points in VASP, in rev-vdW-DF2, optB88-vdW, BEEF-vdW, 3 runs (78 to 110 atoms): 514 to 2,449 s each on 32 vCPUs (AMD EPYC, Intel Xeon).", "single points in VASP, in r²SCAN+rVV10, 6 runs (32 to 110 atoms): 843 to 6,440 s each on 32 vCPUs (AMD EPYC, Intel Xeon).", "single points in VASP, in rev-vdW-DF2, with spin, 2 runs (78 to 110 atoms): 699 to 853 s each on 32 vCPUs (AMD EPYC, Intel Xeon).", "single points in VASP, in rev-vdW-DF2, optB88-vdW, BEEF-vdW, 3 runs (32 to 48 atoms): 716 to 935 s each on 16 vCPUs (AMD EPYC).", "search over packings with the learned potential PET-MAD-S and D3, 6 runs (41 to 47 atoms): 122 to 350 s each on 16 vCPUs (AMD EPYC, Intel Xeon).", "single points in VASP, in rev-vdW-DF2, with spin (47 atoms): 472 s on 16 vCPUs (AMD EPYC)."]}